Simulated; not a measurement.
{"property": "energy of slip along a plane", "host": "AlAs", "host_structure": "zinc-blende", "slip": "slip by 1/6[1 1 -2] on (1 1 1), in the glide set", "condition": "+2% of biaxial strain", "series": ["The slip by 1/6[1 1 -2] on (1 1 1), in the glide set in zinc-blende AlAs, by biaxial strain"], "definition": "It's the generalised stacking-fault energy: the excess over the perfect crystal, for each unit of area, as the crystal above a plane slips on that below. Its highest value is the unstable fault energy, and isn't a dislocation's Peierls barrier. On the straight path the atoms and the cell relax only along the normal. No atom relaxes along the vector, and the plane keeps its smallest cell, so a lower route may exist. The strain lies in the fault's plane, and the crystal is free along the normal.", "method": "r²SCAN, with plane waves and PAW, in a leaning periodic cell of 14 atoms with no vacuum, and one slip plane in its 23 Å. The learned potential PET-MAD mapped 99 shifts, up to 0.8 Å to either side of the straight path, in the unstrained neutral crystal. It found no route over 4% lower, and r²SCAN's top fell by under 2% when it was shaken and freed sideways. The plane waves faded out smoothly about a cutoff of 390 eV, with Gaussian smearing of 0.05 eV, and energies are taken to zero width. It was relaxed on 7×7×1 (generalised) k-points, and its energy is on 11×11×1 (generalised). The DFT code's search for lower electronic states ran on each final structure, and included magnetic ones. HSE06, PBEsol and LDA repeated the highest points and the end as single points on r²SCAN's structures, at 300, 300 and 300 eV. The structures were scaled by 0.999 for PBEsol and 0.991 for LDA, which brings the pure host to that functional's own volume. HSE06 took the coarser mesh, and its energies add r²SCAN's change from that to the finer one. There is no spin–orbit coupling, and no vibration or temperature. Neighbours are listed out to 3.00 Å, or to 1.22 times the nearest one's distance if that is more.", "known_errors": "The energy of slip hasn't been checked against measurements. Cells half as long again moved six curves' tops by 0.3% on average. A search on a wider grid, with about four times the points, found no lower unbroken path for any of 20 curves drawn at random. The effect of strain or of carriers hasn't been checked against measurements.", "geometry_r2SCAN": {"vector_in_the_printed_cells_ang": [2.048, 1.182, 0.0], "its_length_ang": 2.365, "gap_between_the_atomic_planes_ang": 0.786}, "straight_path": {"highest_energy_mJ_per_m2": {"r2SCAN": 1233, "HSE06": 1249, "PBEsol": 1200, "LDA": 1238}, "agreement": "The methods agree on the sign. They span 49, or 4% of their mean size.", "its_share_of_the_vector": 0.5, "steepest_slope_r2SCAN_GPa": 16.97, "curve_r2SCAN": {"share_of_the_vector": [0.1, 0.2, 0.3, 0.4, 0.5, 0.6, 0.7, 0.8, 0.9, 1.0], "energy_mJ_per_m2": [191, 574, 929, 1156, 1233, 1161, 942, 597, 223, 36.9], "restoring_stress_GPa": [14.13, 16.73, 12.61, 6.44, 0.1, -6.17, -12.24, -16.28, -13.79, 0.0], "expansion_along_the_normal_ang": [0.04, 0.11, 0.17, 0.22, 0.24, 0.22, 0.18, 0.12, 0.07, 0.04], "gap_on_the_mesh_eV": [1.68, 1.08, 0.68, 0.5, 0.47, 0.54, 0.73, 1.11, 1.67, 1.96], "shortest_distance_across_the_plane_ang": ["As–Al 2.40", "As–Al 2.36", "As–Al 2.33", "As–Al 2.33", "As–Al 2.32", "As–Al 2.33", "As–Al 2.34", "As–Al 2.36", "As–Al 2.41", "As–Al 2.49"]}, "at_the_highest_point_r2SCAN": {"on_the_coarser_mesh_mJ_per_m2": 1246, "nearest_inequivalent_atoms": [{"element": "As", "height_ang": -3.76, "neighbours_ang": "1 Al at 2.456, 3 Al at 2.493", "bader_charge_e": -2.08}, {"element": "Al", "height_ang": -2.98, "neighbours_ang": "1 As at 2.427, 3 As at 2.493", "bader_charge_e": 2.1}, {"element": "As", "height_ang": -0.55, "neighbours_ang": "2 Al at 2.323, 1 Al at 2.427", "bader_charge_e": -2.06}, {"element": "Al", "height_ang": 0.55, "neighbours_ang": "2 As at 2.323, 1 As at 2.435", "bader_charge_e": 2.06}, {"element": "As", "height_ang": 2.98, "neighbours_ang": "1 Al at 2.435, 3 Al at 2.490", "bader_charge_e": -2.1}, {"element": "Al", "height_ang": 3.76, "neighbours_ang": "1 As at 2.456, 3 As at 2.490", "bader_charge_e": 2.09}], "cell_ang": [[4.096, 0.0, 0.0], [2.048, 3.547, 0.0], [-1.024, 1.774, 22.97]], "atoms_ang": ["Al 2.048 1.182 0.283", "As 2.048 1.182 2.738", "Al 4.096 2.365 3.530", "As 4.096 2.365 5.986", "Al 2.048 3.547 6.774", "As 2.048 3.547 9.201", "Al 3.072 1.774 10.297", "As 3.072 1.774 12.733", "Al 1.024 2.956 13.512", "As 1.024 2.956 15.968", "Al 3.072 4.138 16.760", "As 3.072 4.138 19.215", "Al 3.072 1.774 20.006", "As 3.072 1.774 22.461"]}}, "energy_at_the_straight_path's_end_mJ_per_m2": {"r2SCAN": 36.9, "HSE06": 31.3, "PBEsol": 27.3, "LDA": 29.5}, "perfect_crystal_r2SCAN": {"space_group": "F-43m (216)", "unstrained_cell_to_which_the_indices_refer": {"a_ang": 5.679, "b_ang": 5.679, "c_ang": 5.679, "alpha": 90.0, "beta": 90.0, "gamma": 90.0}, "bulk_modulus_at_fixed_shape_and_sites_GPa": 76, "unstrained_gap_eV": 1.81, "stress_xx_yy_zz_GPa_tension_positive": [3.2, 3.2, 0.0], "atoms": [{"element": "Al", "neighbours_ang": "1 As at 2.462, 3 As at 2.492", "bader_charge_e": 2.08}, {"element": "As", "neighbours_ang": "1 Al at 2.462, 3 Al at 2.492", "bader_charge_e": -2.08}]}, "run_times": ["r²SCAN relaxation of the perfect crystal, in the DFT code (2 atoms): 7 s on 8 vCPUs (AMD EPYC).", "a search of paths of slip on the learned potential PET-MAD (8 atoms): 23 s on 16 vCPUs (AMD EPYC).", "r²SCAN single points of the perfect crystal, in the DFT code (14 atoms): 160 s on 8 vCPUs (Intel Xeon).", "r²SCAN relaxations and single points along a slip, in the DFT code, 2 runs (14 atoms): 159 to 293 s each on 16 vCPUs (AMD EPYC 9R45, Intel Xeon).", "HSE06 single points on r²SCAN's structures, in the DFT code (14 atoms): 105 s on 16 vCPUs (AMD EPYC 9R45).", "PBEsol search for the perfect crystal's volume, in the DFT code (2 atoms): 4 s on 8 vCPUs (AMD EPYC).", "PBEsol single points on r²SCAN's structures, in the DFT code (14 atoms): 25 s on 16 vCPUs (AMD EPYC).", "LDA search for the perfect crystal's volume, in the DFT code (2 atoms): 10 s on 8 vCPUs (Intel Xeon).", "LDA single points on r²SCAN's structures, in the DFT code (14 atoms): 53 s on 16 vCPUs (Intel Xeon)."]}